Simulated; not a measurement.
{"series": "Selective deposition: WCl₅ [tungsten pentachloride] on a layer of each inhibitor on bare W(110)", "what_changes": "the inhibitor", "about": "These values are gathered from the members' own records, and the series may have further members that aren't given here. A pair of members is compared in the methods that have both. The methods disagree on it if two put it in opposite orders, each by more than any stated margin, and it's otherwise too close to tell if one is within that margin. Signs are counted likewise. A percentage is null where the mean size is within the margin. Agreement between methods doesn't show that they're right.", "quantities": [{"quantity": "the whole precursor's adsorption energy on the full layer, in eV", "methods_and_checks": ["Plane-wave PAW DFT on slabs in the DFT code. Learned potentials proposed the structures, r²SCAN+rVV10 converged them, and any other method is a single point on those. Energies have no zero-point terms. Each member has the fastest of its searched reactions, by transition-state theory at 250 °C and 10 Pa, so the sort can change along the series. A product can fall back until its by-product leaves, or until a further step uses it up, which is assumed to take a second. An H atom that splits off an arriving molecule on a metal is assumed not to return. The layer is one packing in a small periodic cell, on an ideal slab, and a missing molecule repeats in every cell. A real layer has a range of gaps, and boundaries and dirt, and can spread aside to make room. A co-reactant can also change it, as by hydrolysing a silane's remaining ligands. So these numbers don't say whether a real film grows. No barrier in a layer has been checked against a measurement. Forty cases on layers were searched again, from another seed and with twice the effort. In r²SCAN+rVV10, 76 bound states moved by 0.06 eV on average (5% of the binding), and three were lower by 0.2 to 0.9 eV. 126 reactions' tops moved by 0.15 eV (13% of their mean distance from the gas's level): 12 were lower by 0.2 to 1.3 eV, and 14 higher by 0.2 to 1.0. So the fastest rate at 250 °C moved over a hundredfold on 17 of 75 faces. Both searches share their potentials and their rules for sites, and can miss the same path. These are calculated steps on ideal slabs, and no forecast of whether or where a film grows, even where the methods agree. A rule that we built on such steps called 22 of 50 published cases of selective deposition rightly (44%), where always saying “no selectivity” gets 25."], "members": [{"member": "Hacac [acetylacetone (enol)]", "note": "It's held by a transfer of charge, with no bond, and so this depends on its coverage.", "r²SCAN+rVV10": -1.08, "rev-vdW-DF2": -0.87, "optB88-vdW": -1.09}, {"member": "SiMe₂(NMe₂)₂ [bis(dimethylamino)dimethylsilane]", "note": "It binds more strongly beyond a barrier to its entry. It's held by a transfer of charge, with no bond, and so this depends on its coverage.", "r²SCAN+rVV10": -1.48, "rev-vdW-DF2": -1.19, "optB88-vdW": -1.39}, {"member": "aniline", "note": "It's held by a transfer of charge, with no bond, and so this depends on its coverage.", "r²SCAN+rVV10": -1.73, "rev-vdW-DF2": -1.41, "optB88-vdW": -1.64}]}, {"quantity": "the energy of the fastest reaction's top on the full layer, from the reactants, in eV"}, {"quantity": "the whole precursor's adsorption energy on the layer with one molecule missing, in eV", "methods_and_checks": ["Plane-wave PAW DFT on slabs in the DFT code. Learned potentials proposed the structures, r²SCAN+rVV10 converged them, and any other method is a single point on those. Energies have no zero-point terms. Each member has the fastest of its searched reactions, by transition-state theory at 250 °C and 10 Pa, so the sort can change along the series. A product can fall back until its by-product leaves, or until a further step uses it up, which is assumed to take a second. An H atom that splits off an arriving molecule on a metal is assumed not to return. The layer is one packing in a small periodic cell, on an ideal slab, and a missing molecule repeats in every cell. A real layer has a range of gaps, and boundaries and dirt, and can spread aside to make room. A co-reactant can also change it, as by hydrolysing a silane's remaining ligands. So these numbers don't say whether a real film grows. No barrier in a layer has been checked against a measurement. Forty cases on layers were searched again, from another seed and with twice the effort. In r²SCAN+rVV10, 76 bound states moved by 0.06 eV on average (5% of the binding), and three were lower by 0.2 to 0.9 eV. 126 reactions' tops moved by 0.15 eV (13% of their mean distance from the gas's level): 12 were lower by 0.2 to 1.3 eV, and 14 higher by 0.2 to 1.0. So the fastest rate at 250 °C moved over a hundredfold on 17 of 75 faces. Both searches share their potentials and their rules for sites, and can miss the same path. These are calculated steps on ideal slabs, and no forecast of whether or where a film grows, even where the methods agree. A rule that we built on such steps called 22 of 50 published cases of selective deposition rightly (44%), where always saying “no selectivity” gets 25."], "members": [{"member": "Hacac [acetylacetone (enol)]", "r²SCAN+rVV10": -6.14, "rev-vdW-DF2": -5.63, "optB88-vdW": -5.55}, {"member": "SiMe₂(NMe₂)₂ [bis(dimethylamino)dimethylsilane]", "r²SCAN+rVV10": -6.37, "rev-vdW-DF2": -5.9, "optB88-vdW": -5.81}, {"member": "aniline", "r²SCAN+rVV10": -5.02, "rev-vdW-DF2": -4.63, "optB88-vdW": -4.54}]}, {"quantity": "the energy of the fastest reaction's top on the layer with one molecule missing, from the reactants, in eV"}]}